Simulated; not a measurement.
{"formula": "RbCr3S3", "space_group": "P6_3/m", "property": "Bader charges", "method": {"name": "r²SCAN, with Bader's analysis of the density", "program": "our DFT code", "known_error": "In our tests on over 100 crystals, our DFT code's and VASP's mean charges of an element differed by 0.01 e in the median, and by about 0.3 e at most, in perchlorates, where our DFT code's match a calculation with all the electrons."}, "notes": ["A Bader charge is not an oxidation state: in a salt it's usually smaller, and in an alloy it also counts how the atoms share the space.", "Our own script averages the atoms' charges, and gives any maximum of the density on a bond between two like atoms of a non-metal or metalloid to those atoms.", "The remaining notes are on the crystal's structure and ground state.", "r²SCAN can choose the wrong magnetic order, or give one to a crystal that really has none."], "caution": "The crystal's structure or ground state is in some doubt; see the notes after the results.", "structure": {"cell": {"a": 9.009, "c": 4.381}, "sites": [["Rb", "2c", "1/3", "2/3", 0.25], ["Cr", "6h", 0.0319, 0.2048, 0.25], ["S", "6h", 0.3292, 0.2765, 0.25]], "relaxed_in": "r²SCAN", "starting_structure": "a guess, made by putting other elements into another crystal's structure, and relaxing or resizing it with learned potentials"}, "values": {"mean_charges_e": {"Rb": 0.84, "Cr": 0.91, "S": -1.19}, "mean_basin_volumes_Å3": {"Rb": 28.1, "Cr": 12.6, "S": 29.4}}, "ground_state": {"method": "r²SCAN", "program": "our DFT code", "energy_above_hull_meV_per_atom": 0, "magnetic_order": "antiferromagnetic"}, "notes_on_the_results": {"notes": ["The remaining notes are on the crystal's structure and ground state.", "Without a U, the gap in r²SCAN of a compound with moments on an open d shell can be several times too narrow."]}, "run_times": {"this_property": ["Our DFT code, r²SCAN single point with Bader charges (14 atoms, 144 k-points, spin-polarised): 54 s on 4 vCPUs (AMD EPYC)."]}}